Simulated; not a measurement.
{"formula": "BaSn4(PO4)6", "space_group": "R-3", "property": "Bader charges", "method": {"name": "r²SCAN, with Bader's analysis of the density", "program": "our DFT code", "known_error": "In our tests on over 100 crystals, our DFT code's and VASP's mean charges of an element differed by 0.01 e in the median, and by about 0.3 e at most, in perchlorates, where our DFT code's match a calculation with all the electrons."}, "notes": ["A Bader charge is not an oxidation state: in a salt it's usually smaller, and in an alloy it also counts how the atoms share the space.", "Our own script averages the atoms' charges, and gives any maximum of the density on a bond between two like atoms of a non-metal or metalloid to those atoms.", "The values leave out spin–orbit coupling.", "The remaining notes are on the crystal's structure and ground state.", "The gap in r²SCAN is typically 20 to 30% too narrow, by our tests."], "values": {"mean_charges_e": {"Ba": 1.7, "Sn": 2.77, "P": 3.91, "O": -1.51}, "mean_basin_volumes_Å3": {"Ba": 23.7, "Sn": 9.5, "P": 2.7, "O": 15.8}}, "structure": {"cell": {"a": 8.311, "c": 23.826}, "sites": [["Ba", "3a", 0, 0, 0], ["Sn", "6c", 0, 0, 0.1493], ["Sn", "6c", 0, 0, 0.3469], ["P", "18f", 0.002, 0.2904, 0.2506], ["O", "18f", 0.0224, 0.2112, 0.1953], ["O", "18f", 0.035, 0.8319, 0.0925], ["O", "18f", 0.0827, 0.859, 0.397], ["O", "18f", 0.0913, 0.8575, 0.7026]], "relaxed_in": "r²SCAN", "starting_structure": "a guess, made by putting other elements into another crystal's structure, and relaxing or resizing it with learned potentials"}, "ground_state": {"method": "r²SCAN", "program": "our DFT code", "energy_above_hull_meV_per_atom": 0, "magnetic_order": "none"}, "notes_on_the_results": {"notes": ["The basins leave out 4% of the cell, where the density is under 0.001 electrons per bohr³."]}, "run_times": {"this_property": ["Our DFT code, r²SCAN single point with Bader charges (35 atoms, 98 k-points): 19 s on 16 vCPUs (AMD EPYC)."]}}